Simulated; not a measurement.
{"property": "ideal tensile strength", "host": "Mo3Si", "host_structure": "Cr3Si-type", "load": "tension along [1 0 0]", "series": ["Ideal strengths of Cr3Si-type Mo3Si", "The ideal strength of Cr3Si-type crystals in tension along [1 0 0]"], "definition": "The crystal is stretched along [1 0 0], which is z, with its atoms and the other five stresses relaxed. The x axis is along [0 1 0]. The ideal strength is the first peak of the true stress against the engineering strain, along a path that keeps the cell's periodicity and the symmetry that the load leaves. It is an upper bound for a crystal with no defects, and real ones usually fail far below it.", "method": "r²SCAN, PBEsol and RPBE each relaxed the crystal and followed its own path, in VASP 6.6.1 (a patched build), in a cell of 8 atoms with 686 k-points and Methfessel–Paxton smearing of 0.2 eV. All values are from plane waves to 600 eV and the PAW datasets Mo_sv_GW and Si. Stresses were corrected for the basis's Pulay stress. An optimiser of ours relaxed whatever the load's symmetry leaves free, until what was left should change the stress by about 1% or 0.02 GPa, though a point, even the peak, can be some 6% high where the crystal is about to give way. The highest point was then nudged, within that symmetry, and relaxed again more tightly. A fall of under 2% or 0.12 GPa isn't counted as a peak. The peak is the highest calculated point, so its strain can be off by half a step, and its stress can be about 2% low. The runs had no spin, and at the highest stress a start from parallel moments found no lower state. r²SCAN's path was tested near its highest stress, and further back if it was unstable there. The test took the phonons by finite displacements (Phonopy), at the 4 wavevectors of a supercell of 32 atoms with 108 k-points, and long waves in every direction from the elastic constants under that stress. It misses instabilities at other wavevectors, and any that has healed by that strain. Wavevectors are in the conventional cell's reciprocal vectors. A long wave's stiffness isn't given where a phonon at Γ is imaginary. There is no spin–orbit coupling, zero-point motion or temperature.", "known_errors": "On the cases calculated so far, the main method missed its check against published measurements, most of them taken from abstracts or at second hand: the limit in tension should be at least the strength of the best whiskers, nanowires and sheets, and was 2.4 times that at the median of 31 axes. But it was over 10% below in 5, mostly fcc metals along [1 1 0], whose measurements are themselves doubtful. Over all, the order was right in 84% of the pairs whose measurements differ by over 30%. In a sample of cases, a finer k-mesh with less smearing moved most peaks by under 1%, but several metals' by up to 7%. Where a curve pauses, the mesh can also decide whether that pause counts as the first peak, and so change the value severalfold. Single points in a second code, our DFT code, on the same structures gave most peak stresses within 2%, and all over 1 GPa within 6%. A metal's first slope is less certain than its peak. ", "peak_stress_GPa": {"r2SCAN": 39.9, "PBEsol": 41.1, "RPBE": 36.2}, "agreement": "The methods span 4.9 GPa, or 13% of their mean size.", "strain_at_the_peak_percent": {"r2SCAN": 32.5, "PBEsol": 32.5, "RPBE": 32.5}, "how_the_path_ends": {"r2SCAN, PBEsol and RPBE": "The stress passes through a smooth peak."}, "earlier_instability": "In r²SCAN the path becomes unstable at about 17.9% strain and 37.2 GPa, which is 93% of its highest stress, by a soft phonon at q = (0.5, 0, 0.5). Beyond that the crystal would leave this path. It may fail there, or turn into a less symmetric form that carries more, which wasn't followed.", "peak_stress_over_modulus_under_this_load_r2SCAN": 0.094, "unstrained_crystal": {"space_group": "Pm-3n (223)", "conventional_cell_to_which_the_indices_refer": {"r2SCAN": {"a_ang": 4.885}, "PBEsol": {"a_ang": 4.863}, "RPBE": {"a_ang": 4.927}}, "modulus_under_this_load_from_the_elastic_constants_r2SCAN_GPa": 426, "the_same_from_a_parabola_through_the_path's_first_three_points_r2SCAN_GPa": 424, "structure_r2SCAN": {"cell_ang": [[0.0, 0.0, 4.885], [4.885, 0.0, 0.0], [0.0, 4.885, 0.0]], "atoms_ang": ["Mo 0.000 2.442 1.221", "Mo 0.000 2.442 3.664", "Mo 1.221 0.000 2.442", "Mo 3.664 0.000 2.442", "Mo 2.442 1.221 0.000", "Mo 2.442 3.664 0.000", "Si 0.000 0.000 0.000", "Si 2.442 2.442 2.442"]}}, "path_r2SCAN": {"columns": ["strain_percent", "stress_GPa", "energy_meV_per_atom", "volume_change_percent", "strain_along_x_percent", "strain_along_y_percent", "the_Mo–Mo_bond_that_stretches_most_ang"], "rows": ["0.0 | 0.0 | 0.0 | 0.0 | 0.0 | 0.0 | 2.442", "1.0 | 4.09 | 1.9 | 0.5 | -0.2 | -0.2 | 2.467", "2.5 | 9.67 | 11.2 | 1.4 | -0.6 | -0.6 | 2.503", "5.0 | 17.6 | 41.9 | 2.8 | -1.1 | -1.1 | 2.565", "7.5 | 24.0 | 88.1 | 4.2 | -1.5 | -1.5 | 2.626", "10.0 | 29.0 | 146.3 | 5.7 | -2.0 | -2.0 | 2.687", "12.5 | 32.8 | 213.7 | 7.2 | -2.4 | -2.4 | 2.748", "15.0 | 35.4 | 287.4 | 8.7 | -2.8 | -2.8 | 2.809", "17.5 | 37.0 | 364.9 | 10.0 | -3.2 | -3.2 | 2.87", "20.0 | 38.2 | 444.7 | 11.4 | -3.6 | -3.6 | 2.931", "22.5 | 39.0 | 526.0 | 12.9 | -4.0 | -4.0 | 2.992", "25.0 | 39.6 | 608.2 | 14.5 | -4.3 | -4.3 | 3.053", "27.5 | 39.8 | 690.6 | 15.9 | -4.6 | -4.6 | 3.114", "30.0 | 39.9 | 772.8 | 17.5 | -4.9 | -4.9 | 3.175", "32.5 | 39.9 | 854.7 | 19.1 | -5.2 | -5.2 | 3.236", "35.0 | 39.7 | 936.0 | 20.7 | -5.5 | -5.5 | 3.297", "37.5 | 39.1 | 1016.0 | 22.3 | -5.7 | -5.7 | 3.358"]}, "tests_of_stability_r2SCAN": {"columns": ["strain_percent", "lowest_phonon", "stiffness_of_the_softest_long_wave_GPa"], "rows": ["15.0 | 1.89 THz at q = (0, 0.5, 0.5) | 47.8", "17.5 | 0.83 THz at q = (0.5, 0, 0.5) | 34.9", "20.0 | 1.85i THz at q = (0.5, 0, 0.5) | –", "22.5 | 3.18i THz at q = (0.5, 0, 0.5) | –"]}, "path_PBEsol_strain_percent_and_stress_GPa": "0.0 0.01; 1.0 4.13; 2.5 9.75; 5.0 17.7; 7.5 24.1; 10.0 29.2; 12.5 33.1; 15.0 35.7; 17.5 37.4; 20.0 38.8; 22.5 39.8; 25.0 40.4; 27.5 40.8; 30.0 41.0; 32.5 41.1; 35.0 40.9; 37.5 40.3", "path_RPBE_strain_percent_and_stress_GPa": "0.0 0.0; 1.0 3.7; 2.5 8.72; 5.0 15.9; 7.5 21.5; 10.0 26.0; 12.5 29.4; 15.0 31.8; 17.5 33.3; 20.0 34.4; 22.5 35.2; 25.0 35.7; 27.5 36.0; 30.0 36.1; 32.5 36.2; 35.0 35.9; 37.5 35.3", "at_the_highest_stress_r2SCAN": {"space_group": "P4_2/mmc (131)", "stresses_xx_yy_zz_yz_xz_xy_GPa_tension_positive": [-0.05, -0.05, 39.9, 0.0, 0.0, 0.0], "bonds_in_the_cell_with_their_lengths_unstrained_and_here_ang": ["2 Mo–Mo: 2.44 to 3.24", "8 Mo–Si: 2.73 to 3.44", "8 Mo–Si: 2.73 to 2.82", "2 Mo–Mo: 2.44 to 2.34", "8 Mo–Si: 2.73 to 2.58", "2 Mo–Mo: 2.44 to 2.29"], "structure": {"cell_ang": [[0.0, 0.0, 6.472], [4.631, 0.0, 0.0], [0.0, 4.631, 0.0]], "atoms_ang": ["Mo 0.000 2.315 1.618", "Mo 0.000 2.315 4.854", "Mo 1.171 0.000 3.236", "Mo 3.460 0.000 3.236", "Mo 2.315 1.145 0.000", "Mo 2.315 3.486 0.000", "Si 0.000 0.000 0.000", "Si 2.315 2.315 3.236"]}}, "run_times": ["r²SCAN relaxation of the crystal, in VASP (8 atoms): 330 s on 32 vCPUs (AMD EPYC).", "r²SCAN relaxations along the path, in VASP (8 atoms): 1,273 s on 32 vCPUs (AMD EPYC).", "r²SCAN single point at the peak, and a trial of moments, in VASP (8 atoms): 221 s on 32 vCPUs (Intel Xeon).", "r²SCAN phonons and stiffness of the unstrained crystal, in VASP (32 atoms): 2,490 s on 32 vCPUs (AMD EPYC).", "r²SCAN phonons and stiffness of the strained crystal, in VASP, 4 runs (32 atoms): 6,120 to 10,452 s each on 32 vCPUs (AMD EPYC, Intel Xeon).", "PBEsol relaxation of the crystal, in VASP (8 atoms): 71 s on 32 vCPUs (AMD EPYC).", "PBEsol relaxations along the path, in VASP (8 atoms): 844 s on 32 vCPUs (Intel Xeon).", "RPBE relaxation of the crystal, in VASP (8 atoms): 46 s on 32 vCPUs (AMD EPYC).", "RPBE relaxations along the path, in VASP (8 atoms): 1,000 s on 32 vCPUs (AMD EPYC)."]}